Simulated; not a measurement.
{"reaction": "BBr(CH3)2 + Al(CH3)3 → B(CH3)3 + Al(CH3)2Br", "what": "Exchange of ligands in the gas: Br on B changes places with CH3 on the Al of Al(CH3)3.", "about": "One reaction of two uncharged molecules in the gas. The first is a precursor for atomic layer or chemical vapour deposition, a fragment of one or the product of its earlier exchanges, and the other a co-reactant, etchant, by-product or radical that it may meet. Such reactions run where doses overlap, and are only analogues of those on a surface. The reaction was listed by rule, so the same pair may react faster in another way, and its molecules may never have been made. Each is taken as a monomer, though some, such as BH3 and many of Al's, dimerise. Formulas show which atoms are joined, and no multiple bonds.", "method": {"program": "PySCF 2.15.1, in Gaussian basis sets with density fitting. Elements beyond Kr have scalar-relativistic core potentials, and lighter ones no relativity.", "search": "The learned potential OrbMol-v2 searched each molecule's shapes, conformers and spins. It sought the path from random guesses with the bonds half made, and by drawing the free molecules together, and followed each saddle down on both sides. Isomers of one complex are taken to interconvert freely.", "structures": "The lowest few forms of each molecule and the lowest path's saddles were relaxed in ωB97X-D3(BJ), in def2-TZVP with def2-SVP on C and H. So were that path's intermediates, and the reactants' complex and the deepest one where the potential binds them by over 34 kJ/mol, in one whole spin. That functional also gave the harmonic vibrations (by finite differences), the dipoles, the Mayer bond orders and the Hirshfeld charges, whose free atoms are spherical, spin-restricted Hartree–Fock ones.", "energies": "Single points on those structures in def2-TZVPD, with no counterpoise correction. ωB97M-V is the main method, and each molecule has the spin that is lowest in it. Open shells are unrestricted, and so is a singlet saddle, pair's complex or molecule with a partly filled d shell, where ωB97X-D3(BJ) finds that lower. Those states were tested for stability only in that functional, from which the others start. The d⁰ molecules of Cr, Ru and Os were tested too, unless a doubt says otherwise, but are taken as open shells only where all four functionals prefer that by 8 kJ/mol or more, since exact exchange favours it. Other singlet molecules are restricted and untested. r²SCAN has no exact exchange, and usually puts barriers too low. Spin–orbit coupling is left out, but for the levels of free O, OH and halogen atoms, which are from separate first-order PBE0 runs in our DFT code.", "CCSD(T)": "On restricted Hartree–Fock orbitals with a frozen core, in def2-TZVPP, plus MP2's change on going to def2-QZVPP. It isn't extrapolated to a complete basis. Transition metals' outer s and p shells, and the d shells of Ga to Br and In to I, are correlated in these valence bases with no counterpoise correction, which overbinds their saddles and complexes (by up to 26 kJ/mol, or 39%, in a few tests in MP2).", "thermal_terms": "Ideal gases at 1 bar, of rigid rotors with unscaled harmonic vibrations, each in one conformer. The entropy of modes under about 100 cm⁻¹ is damped by Grimme's formula. All the methods share these terms.", "rates": "Transition-state theory from the free reactants over each saddle, with Eckart's tunnelling. That is in series with their meeting, as hard spheres 5 Å across, and with the products' parting, by detailed balance with such a meeting (or for a single product, with its falling apart at kT/h). They're forward rates, in the limit of high pressure, with any complex in a steady state. An error of 10 kJ/mol changes one eightfold at 300 °C. The shared entropies' error can be tenfold too, and isn't in the spread."}, "known_errors": ["Against measurements on small molecules, ωB97M-V missed three of our five marks. Its reaction enthalpies are off by 7 kJ/mol on average (8%) in 27 cases with no transition metal, which passed, and by 20 (24%) in 14 with one, which missed. Its 16 rates of abstraction are off threefold on average, which passed. Its 12 other rates are off twentyfold, and their changes between like cases by 106%, which missed. The worst are its only two of transition metals: Ti(NMe2)4 with NH3 is ten million times too slow, for no known reason, and Fe(CO)4 with H2, which changes spin, 20,000 times too fast. Its 20 activation energies are off by 7 kJ/mol (42%), which missed. In that order CCSD(T), which lacks that Ti case, is off by 6%, 16%, elevenfold, eightfold and 21%. Four more cases have no calculated rate. Nearly all the rates are of silanes and germanes, and none is of Mo, W, Ru, Rh or Ir, nor of an exchange between centres, a silylation, an addition to an oxo or a transfer of O.", "In 47 random cases with a rate, most of them small, a separate search from other random starts gave one over ten times higher in 1 (2%), by 300,000 times, and over ten times lower in 2.", "DFT refines only the potential's lowest saddle for a stage, unless that fails. "], "molecules": {"BBr(CH3)2": {"spin": "singlet", "reacting_bonds": ["B–Br 1.94 Å, order 1.27"], "charges_e": ["B +0.18"], "dipole_D": 1.92, "symmetry_number": 2}, "Al(CH3)3": {"spin": "singlet", "reacting_bonds": ["Al–C 1.96 Å, order 1.05"], "dipole_D": 0.01, "symmetry_number": 6}, "B(CH3)3": {"spin": "singlet", "reacting_bonds": ["B–C 1.58 Å, order 1.19"], "charges_e": ["B +0.20"], "dipole_D": 0.02, "symmetry_number": 6}, "Al(CH3)2Br": {"spin": "singlet", "reacting_bonds": ["Al–Br 2.27 Å, order 1.12"], "charges_e": ["Al +0.55"], "dipole_D": 2.3, "symmetry_number": 2}}, "reaction_enthalpy_at_298_K_kJ_mol": {"ωB97M-V": -85.6, "PW6B95-D3(BJ)": -85.0, "PBE0-D3(BJ)": -84.8, "r²SCAN-D4": -85.3, "CCSD(T)": -83.7, "range": "1.9 kJ/mol, 2% of their mean size", "signs": "agree"}, "of_which_zero_point_kJ_mol": 4.1, "reaction_entropy_at_298_K_J_mol_K": -6.6, "ωB97M-V_reaction_free_energy_at_1_bar_kJ_mol": {"100 °C": -83.1, "200 °C": -82.2, "300 °C": -81.2, "400 °C": -80.1}, "paths": [{"whole_spin": "singlet", "tries": 128, "path": "The lowest found. A lower one may exist.", "stages": [{"saddle_between": "the reactants' complex and the products' complex, by descents on the potential, whose saddle is like this one", "imaginary_mode_cm-1": "192i", "enthalpy_over_the_free_reactants_at_298_K_kJ_mol": {"ωB97M-V": -23.9, "PW6B95-D3(BJ)": -25.8, "PBE0-D3(BJ)": -27.3, "r²SCAN-D4": -27.0, "CCSD(T)": -22.6, "range": "4.7 kJ/mol, 19% of their mean size", "signs": "agree"}, "of_which_zero_point_kJ_mol": 8.2, "entropy_at_298_K_J_mol_K": -195.2, "parting": ["B–Br 2.03 Å, order 0.94", "Al–C 2.00 Å, order 0.91"], "forming": ["B–C 2.52 Å, order 0.19", "Al–Br 2.58 Å, order 0.40"], "charge_on_the_first_reactants_atoms_e": 0.14, "structure_Å": "C 0.00 0.00 0.00; H -0.44 -0.38 -0.93; H -0.74 0.64 0.52; H 0.19 -0.87 0.65; B 1.37 0.73 -0.20; C 2.12 1.62 0.84; H 2.87 2.28 0.39; H 1.42 2.22 1.45; H 2.66 0.94 1.52; Br 2.60 -0.19 -1.51; Al 1.91 1.97 -2.73; C 3.51 3.09 -2.53; H 3.35 4.07 -3.01; H 3.79 3.29 -1.48; H 4.39 2.63 -3.02; C 0.33 2.51 -1.64; H 0.24 3.47 -2.19; H -0.59 1.94 -1.87; H 0.30 2.82 -0.58; C 1.38 1.26 -4.47; H 0.96 2.06 -5.11; H 2.23 0.83 -5.02; H 0.61 0.48 -4.39"}], "lowest_complexes_found": [{"what": "the reactants' complex", "enthalpy_over_the_free_reactants_at_298_K_kJ_mol": {"ωB97M-V": -31.5, "PW6B95-D3(BJ)": -31.8, "PBE0-D3(BJ)": -31.5, "r²SCAN-D4": -30.6, "range": "1.2 kJ/mol, 4% of their mean size", "signs": "agree"}, "entropy_at_298_K_J_mol_K": -159.1, "parting": ["B–Br 1.98 Å, order 1.09", "Al–C 1.97 Å, order 1.02"], "forming": ["B–C 3.25 Å, order 0.04", "Al–Br 2.74 Å, order 0.27"], "charge_on_the_first_reactants_atoms_e": 0.22}]}], "rates": {"°C": [100, 200, 300, 400], "log10_rate_constant_cm3_per_molecule_and_s": {"ωB97M-V": [-13.2, -13.6, -13.8, -13.9], "PW6B95-D3(BJ)": [-12.9, -13.4, -13.6, -13.8], "PBE0-D3(BJ)": [-12.7, -13.2, -13.5, -13.7], "r²SCAN-D4": [-12.7, -13.3, -13.5, -13.7], "CCSD(T)": [-13.4, -13.7, -13.9, -14.0], "range": [0.7, 0.5, 0.4, 0.3]}, "ωB97M-V_log10_chance_per_collision": [-3.7, -4.2, -4.4, -4.6], "ωB97M-V_limited_at_300_°C_by": "a saddle", "ωB97M-V_tunnelling_factor_at_the_highest_saddle": [1.0, 1.0, 1.0, 1.0]}, "doubts": ["Some of these results are doubtful; see the notes after them."], "notes_on_the_results": {"doubts": ["Its highest saddle lies below the free reactants in electronic energy, where transition-state theory overstates the rate. No barrier was sought on the way into the complex before it."]}, "run_times": ["search over shapes, conformers and spins, with the learned potential OrbMol-v2, 4 runs (10 to 13 atoms): 19 to 26 s each on 4 vCPUs (AMD EPYC, Intel Xeon).", "ωB97X-D3(BJ) relaxations and vibrations, and single points in four functionals, in PySCF, 4 runs (10 to 13 atoms): 238 to 341 s each on 4 vCPUs (AMD EPYC, Intel Xeon).", "search for a reaction's path, with the learned potential OrbMol-v2, 2 runs (23 atoms): 793 to 882 s each on 16 vCPUs (AMD EPYC).", "ωB97X-D3(BJ) saddle search and vibrations, and single points in four functionals, in PySCF (23 atoms): 2,330 s on 8 vCPUs (AMD EPYC).", "ωB97X-D3(BJ) relaxation of a complex, its vibrations, and single points in four functionals, in PySCF (23 atoms): 2,374 s on 8 vCPUs (AMD EPYC).", "CCSD(T) in a triple-zeta basis, and MP2 in that and a quadruple-zeta one, in PySCF (23 atoms): 5,214 s on 32 vCPUs (AMD EPYC).", "CCSD(T) in a triple-zeta basis, and MP2 in that and a quadruple-zeta one, in PySCF, 4 runs (10 to 13 atoms): 343 to 591 s each on 8 vCPUs (AMD EPYC)."]}